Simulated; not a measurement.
{"formula": "RaGd2Si3O10", "space_group": "P2_1/m", "property": "Bader charges", "method": {"name": "r²SCAN, with Bader's analysis of the density", "program": "our DFT code", "known_error": "In our tests on over 100 crystals, our DFT code's and VASP's mean charges of an element differed by 0.01 e in the median, and by about 0.3 e at most, in perchlorates, where our DFT code's match a calculation with all the electrons."}, "notes": ["Sites are numbered by element in the order of the structure's list, and are given only where an element's atoms differ by 0.05 e or more.", "A Bader charge is not an oxidation state: in a salt it's usually smaller, and in an alloy it also counts how the atoms share the space.", "Our own script averages the atoms' charges, and gives any maximum of the density on a bond between two like atoms of a non-metal or metalloid to those atoms.", "The values leave out spin–orbit coupling.", "The remaining notes are on the crystal's structure and ground state.", "Nearly all the compounds of Ra from which the hull is built are copies of like elements' compounds, so a missing competing phase is likelier than usual.", "The gap in r²SCAN is typically 20 to 30% too narrow, by our tests.", "With spin–orbit coupling a gap in r²SCAN is usually too narrow, so it needn't be nearer the real one than the gap without.", "r²SCAN can choose the wrong magnetic order, or give one to a crystal that really has none."], "structure": {"cell": {"a": 5.442, "b": 12.425, "c": 6.972, "beta": 106.86}, "sites": [["Ra", "2e", 0.2385, 0.25, 0.4704], ["Gd", "4f", 0.1538, 0.5984, 0.1875], ["Si", "2e", 0.4199, 0.25, 0.0033], ["Si", "4f", 0.3076, 0.5643, 0.7207], ["O", "2e", 0.1277, 0.25, 0.8583], ["O", "2e", 0.6283, 0.25, 0.8795], ["O", "4f", 0.0977, 0.5552, 0.8479], ["O", "4f", 0.1781, 0.6244, 0.5103], ["O", "4f", 0.4327, 0.0506, 0.6998], ["O", "4f", 0.4532, 0.1441, 0.1497]], "relaxed_in": "r²SCAN", "starting_structure": "a guess, made by putting other elements into another crystal's structure, with its cell estimated from like compounds, by learned potentials and a fit to DFT's volumes"}, "values": {"mean_charges_e": {"Ra": 1.7, "Gd": 2.24, "Si": 3.32, "O": -1.61}, "charges_of_unlike_sites_e": {"O1": -1.59, "O2": -1.59, "O3": -1.59, "O4": -1.59, "O5": -1.59, "O6": -1.71}, "mean_basin_volumes_Å3": {"Ra": 28.4, "Gd": 14.9, "Si": 2.8, "O": 15.9}}, "ground_state": {"method": "r²SCAN", "program": "our DFT code", "energy_above_hull_meV_per_atom": 0, "magnetic_order": "antiferromagnetic"}, "run_times": {"this_property": ["Our DFT code, r²SCAN single point with Bader charges (32 atoms, 80 k-points, spin-polarised): 2.5 min on 16 vCPUs (Intel Xeon)."]}}